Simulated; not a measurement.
{"series": "Thermal ALD on Mo₅Si₃(110) with SiH2Cl2", "what_changes": "the metal's precursor", "about": "These values are gathered from the members' own records, and the series may have further members that aren't given here. A pair of members is compared in the methods that have both. The methods disagree on it if two put it in opposite orders, each by more than any stated margin, and it's otherwise too close to tell if one is within that margin. Signs are counted likewise. A percentage is null where the mean size is within the margin. Agreement between methods doesn't show that they're right.", "quantities": [{"quantity": "the lowest temperature at which the film grows, limited or not, in K", "methods_and_checks": ["Our own mean-field simulations of thermal ALD on one face of the film, every 25 °C from 50 to 650 °C, with rate constants from plane-wave DFT: rev-vdW-DF2's structures and vibrations, and each functional's single points. The model has only the film's own surface and buries free carbon only where a quantity says so, so it can miss the decomposition that ends a real window. It assumes that by-products never return, so that an uphill cycle can run, that a dose of Si or B limits itself, and that just one layer of a compound film can react in a cycle, and mixes freely. It also assumes that H and a co-reactant's own species don't crowd the precursor's, though in DFT's layers they do. Many windows rest on that, so a note gives rev-vdW-DF2's value with shared crowding where it differs. Each cycle has its own list of steps, whose choice can change a carbon-bearing precursor's growth hundreds of times, and decide whether there is any. A full layer can jam, since a step's products need their whole size in it, which can give a false lack of growth. Growth can be very sensitive to those sizes: making one residue 7% smaller cut one cycle's a hundredfold, and giving fragments that differ only in H their own sizes, in place of one, moved some onsets by over 200 K, in several functionals alike. Growth counts as the film's where it's near its composition, the precursor doesn't go on depositing with its residues, and no one foreign solid stays favoured, with over one atom a nm² of its foreign elements on the face, through all the doses (in unlimited growth, the precursor's) of the last cycle, or of most of the last ones where they swing. One usually is after some dose, so a real film may be impure. Growth doesn't count as self-limited where a longer dose of the precursor, or of a co-reactant with Al or Zn, was found to raise the deposit steeply, to several layers. All four functionals put every checked deposition from a halide, a carbonyl or RuO4 too far uphill, by about half of its enthalpy's mean size, so a lack of growth, or etching, may be false even where they agree. This model missed our pass mark against published processes (70% of each outcome right, and temperatures within 50 K, better than guessing their median and 75% in order). So did an earlier version, whose cases guided its changes. It ran at its own doses, on flat faces, and is fitted to no case, but wasn't built blind to any. Growth counted, self-limited or not, at any temperature that the paper tried, unless one foreign solid stayed favoured. The figures are rev-vdW-DF2's. Its new cases are too few for a pass. Of 6 processes that grew the metal, it grew it in 3, but all of those are just old cases with one more dose. In 6 that grew an oxide or a nitride, it grew no metal, but nothing else either. For 7 precursors, its temperatures of decomposition were a mean 219 K from the published ones (42% of the absolute temperature; +162 K with its sign), or 120 K (23%; +40 K) if their carbon can become graphite, against 85 K for guessing their median. Many of the published ones are only upper bounds, and one is disputed. On the old cases, which are no test of the changes, it grew the metal in 19 of the 24 that did (RPBE in 4, and rev-vdW-DF2 in 2 if every adsorbate crowds every other), and wrongly in 3 of the 11 that didn't. It was off by 78 K (16%; +58 K) in 18 lowest reported temperatures of growth, against 47 K for guessing, and by 267 K (50%; +255 K) in 8 of decomposition, or 126 K (24%; +37 K) with graphite, against 86 K. Temperatures outside 50 to 650 °C count as those ends, and without graphite 9 of the 15 precursors didn't decompose below 650 °C. Most of the processes that grew the metal burn the ligands of Ru, Rh or Ir, and none confirms the model's growth from a chloride, or of a silicide or an aluminide. The model also missed our pass mark on published processes for Co, Cu, Ni, Pt, W and four nitrides, with no silicide or aluminide among them. They were listed beforehand, but the model was then changed after runs on closely related cycles, and a few weren't calculated. In rev-vdW-DF2 it grew the metal in 13 of 15 that did (7 if every adsorbate crowds every other, and 4 in RPBE), though two of those were only a Cu precursor's own decomposition. The count stayed at 13 until more of nitrogen's steps were added, which made it 14, but that came after these results had been seen, so the gain is no test. It grew the metal in just 2 of 12 more that had been set aside as poorer tests. It grew a conducting nitride in 2 of 10 that did, and only from 450 °C. Of 28 that gave an oxide, another nitride or nothing, it wrongly grew the conductor in 11 (4 with that crowding), and nothing in 14. With O₂ or O₃ as the only co-reactant, all 12 processes of Co, Cu, Ni and W really gave oxides, but it gave the metal in 7. It was off by a mean 122 K (23% of the absolute temperature; +89 K with its sign) in 11 lowest reported temperatures of growth, most of all on the nitrides, against 79 K for guessing their median. In 11 temperatures of decomposition, many only bounds and none on Cu or Ni, it was off by 264 K (51%; +264 K), or 135 K (26%; +84 K) with graphite, against 66 K. Those figures count as 650 °C the 2 that didn't grow below that, and the 7 that didn't decompose (1 with graphite)."], "members": [{"member": "Mo((CH3)3CN)2(N(CH3)2)2", "note": "None up to 923 K in rev-vdW-DF2, r²SCAN+rVV10, optB88-vdW and RPBE. Any metal from the precursor by itself grows at this compound face's rates, though it would soon cover the face, so such growth may be false. The precursor's carbon has no sink in the model's main runs, so any that stays shuts the face, and limits the growth by assumption. A lack of deposition by the precursor alone, or a window's upper end, is therefore no sign that it's stable. In the other limit, if its carbon can also become graphite with no barrier, which may be too easy, the precursor alone first goes on depositing at 475 °C in rev-vdW-DF2. Near or below the simulated amounts of N*, DFT's layers rebuild the face or react, so their saturation is unsure, and a real face may go on reacting."}, {"member": "Mo(C6H6)2", "note": "None up to 923 K in rev-vdW-DF2, r²SCAN+rVV10, optB88-vdW and RPBE. The precursor's carbon has no sink in the model's main runs, so any that stays shuts the face, and limits the growth by assumption. A lack of deposition by the precursor alone, or a window's upper end, is therefore no sign that it's stable. In the other limit, if its carbon can also become graphite with no barrier, which may be too easy, the precursor alone first goes on depositing at 500 °C in rev-vdW-DF2."}, {"member": "Mo(CO)6", "note": "None up to 923 K in rev-vdW-DF2, r²SCAN+rVV10, optB88-vdW and RPBE. Any metal from the precursor by itself grows at this compound face's rates, though it would soon cover the face, so such growth may be false. The precursor's carbon has no sink in the model's main runs, so any that stays shuts the face, and limits the growth by assumption. A lack of deposition by the precursor alone, or a window's upper end, is therefore no sign that it's stable. In the other limit, if its carbon can also become graphite with no barrier, which may be too easy, the precursor alone first goes on depositing at 450 °C in rev-vdW-DF2."}, {"member": "Mo(N(CH3)2)4", "note": "None up to 923 K in rev-vdW-DF2, r²SCAN+rVV10, optB88-vdW and RPBE. With shared crowding, 648 K. Any metal from the precursor by itself grows at this compound face's rates, though it would soon cover the face, so such growth may be false. The precursor's carbon has no sink in the model's main runs, so any that stays shuts the face, and limits the growth by assumption. A lack of deposition by the precursor alone, or a window's upper end, is therefore no sign that it's stable. In the other limit, if its carbon can also become graphite with no barrier, which may be too easy, the precursor alone first goes on depositing at 200 °C in rev-vdW-DF2. In rev-vdW-DF2 at 325 to 350 °C a dose converts or removes nearly all of the main solid in the one layer within reach, so with a deeper reach it might go on."}, {"member": "MoBr4", "note": "None up to 923 K in rev-vdW-DF2, r²SCAN+rVV10 and optB88-vdW. Any metal from the precursor by itself grows at this compound face's rates, though it would soon cover the face, so such growth may be false. MoBr3 leaves as fast as its vapour pressure in the model allows at 350 to 425 °C in rev-vdW-DF2; 400 to 500 °C in r²SCAN+rVV10; 375 to 475 °C in optB88-vdW. That rate is an upper bound, and the pressure can be several powers of ten off, so any etching, onset or end of growth there is unsure.", "RPBE": 598.0}, {"member": "MoCl4", "note": "None up to 923 K in rev-vdW-DF2, r²SCAN+rVV10, optB88-vdW and RPBE. With shared crowding, 698 K. MoCl3 leaves as fast as its vapour pressure in the model allows at 350 to 400 °C in rev-vdW-DF2; 350 to 425 °C in r²SCAN+rVV10; 375 to 425 °C in optB88-vdW. That rate is an upper bound, and the pressure can be several powers of ten off, so any etching, onset or end of growth there is unsure."}, {"member": "MoCl5", "note": "None up to 923 K in rev-vdW-DF2, r²SCAN+rVV10, optB88-vdW and RPBE. MoCl4 leaves as fast as its vapour pressure in the model allows at 50 to 75 °C in optB88-vdW. That rate is an upper bound, and the pressure can be several powers of ten off, so any etching, onset or end of growth there is unsure. In rev-vdW-DF2 at 225 to 400 °C a dose converts or removes nearly all of the main solid in the one layer within reach, so with a deeper reach it might go on."}, {"member": "MoF5", "note": "None up to 923 K in rev-vdW-DF2, r²SCAN+rVV10 and RPBE. Any metal from the precursor by itself grows at this compound face's rates, though it would soon cover the face, so such growth may be false. That rate is an upper bound, and the pressure can be several powers of ten off, so any etching, onset or end of growth there is unsure. Growth counts as self-limited at 300 to 650 °C in r²SCAN+rVV10; 350 to 650 °C in optB88-vdW, though it's unlimited at a lower temperature. Only thresholds tell the two apart, so it may still rise in step with the dose. Whether the film grows up to 400 °C in rev-vdW-DF2 is reversed if a metal atom can join or leave the film with one halogen, as at a kink. In rev-vdW-DF2 at 250 to 400 °C a dose converts or removes nearly all of the main solid in the one layer within reach, so with a deeper reach it might go on. Near or below the simulated amounts of F*, DFT's layers rebuild the face or react, so their saturation is unsure, and a real face may go on reacting.", "optB88-vdW": 473.0}, {"member": "MoF6", "note": "None up to 923 K in rev-vdW-DF2, r²SCAN+rVV10 and optB88-vdW. Whether the film grows up to 400 °C in rev-vdW-DF2 is reversed if a metal atom can join or leave the film with one halogen, as at a kink. In rev-vdW-DF2 at 250 to 400 °C a dose converts or removes nearly all of the main solid in the one layer within reach, so with a deeper reach it might go on. Near or below the simulated amounts of F*, DFT's layers rebuild the face or react, so their saturation is unsure, and a real face may go on reacting.", "RPBE": 673.0}, {"member": "MoH2Cp2", "note": "None up to 923 K in rev-vdW-DF2, r²SCAN+rVV10, optB88-vdW and RPBE. The precursor's carbon has no sink in the model's main runs, so any that stays shuts the face, and limits the growth by assumption. A lack of deposition by the precursor alone, or a window's upper end, is therefore no sign that it's stable. In the other limit, if its carbon can also become graphite with no barrier, which may be too easy, the precursor alone first goes on depositing at 625 °C in rev-vdW-DF2."}, {"member": "MoI4", "note": "None up to 923 K in rev-vdW-DF2, r²SCAN+rVV10 and optB88-vdW. With shared crowding, 673 K. Any metal from the precursor by itself grows at this compound face's rates, though it would soon cover the face, so such growth may be false. MoI3 leaves as fast as its vapour pressure in the model allows at 400 to 500 °C in rev-vdW-DF2; 425 to 550 °C in r²SCAN+rVV10; 425 to 525 °C in optB88-vdW. That rate is an upper bound, and the pressure can be several powers of ten off, so any etching, onset or end of growth there is unsure. In rev-vdW-DF2 MoI4's dose is over 10,000 times its vapour pressure at 50 to 75 °C, so it would probably just condense there. The model doesn't let it, so any growth there may be false.", "RPBE": 648.0}, {"member": "MoO2Br2", "note": "None up to 923 K in rev-vdW-DF2, r²SCAN+rVV10, optB88-vdW and RPBE. MoOBr2 or SiO leaves as fast as its vapour pressure in the model allows at 550 to 650 °C in rev-vdW-DF2; 375 °C in r²SCAN+rVV10; 550 to 650 °C in optB88-vdW; 425 to 525 °C in RPBE. That rate is an upper bound, and the pressure can be several powers of ten off, so any etching, onset or end of growth there is unsure. Near or below the simulated amounts of O*, DFT's layers rebuild the face or react, so their saturation is unsure, and a real face may go on reacting."}, {"member": "MoO2Cl2", "note": "None up to 923 K in rev-vdW-DF2, r²SCAN+rVV10, optB88-vdW and RPBE. MoOCl2 or SiO leaves as fast as its vapour pressure in the model allows at 550 to 650 °C in rev-vdW-DF2; 350 °C in r²SCAN+rVV10; 550 to 650 °C in optB88-vdW; 425 to 525 °C in RPBE. That rate is an upper bound, and the pressure can be several powers of ten off, so any etching, onset or end of growth there is unsure. Near or below the simulated amounts of O*, DFT's layers rebuild the face or react, so their saturation is unsure, and a real face may go on reacting."}, {"member": "MoOCl4", "note": "None up to 923 K in rev-vdW-DF2, r²SCAN+rVV10, optB88-vdW and RPBE. SiO leaves as fast as its vapour pressure in the model allows at 550 to 650 °C in rev-vdW-DF2; 550 to 650 °C in optB88-vdW; 425 to 475 °C in RPBE. That rate is an upper bound, and the pressure can be several powers of ten off, so any etching, onset or end of growth there is unsure. Up to 400 °C the film is etched as MoOCl3 in only some functionals (250 to 400 °C in RPBE), so that may be their error. Up to 400 °C the film is etched as MoCl4 in only some functionals (225 °C in RPBE), so that may be their error. Near or below the simulated amounts of O*, DFT's layers rebuild the face or react, so their saturation is unsure, and a real face may go on reacting."}]}, {"quantity": "the lowest temperature at which the precursor by itself goes on depositing its metal, or a carbide, nitride, oxide or phosphide of it, in K", "methods_and_checks": ["Our own mean-field simulations of thermal ALD on one face of the film, every 25 °C from 50 to 650 °C, with rate constants from plane-wave DFT: rev-vdW-DF2's structures and vibrations, and each functional's single points. The model has only the film's own surface and buries free carbon only where a quantity says so, so it can miss the decomposition that ends a real window. It assumes that by-products never return, so that an uphill cycle can run, that a dose of Si or B limits itself, and that just one layer of a compound film can react in a cycle, and mixes freely. It also assumes that H and a co-reactant's own species don't crowd the precursor's, though in DFT's layers they do. Many windows rest on that, so a note gives rev-vdW-DF2's value with shared crowding where it differs. Each cycle has its own list of steps, whose choice can change a carbon-bearing precursor's growth hundreds of times, and decide whether there is any. A full layer can jam, since a step's products need their whole size in it, which can give a false lack of growth. Growth can be very sensitive to those sizes: making one residue 7% smaller cut one cycle's a hundredfold, and giving fragments that differ only in H their own sizes, in place of one, moved some onsets by over 200 K, in several functionals alike. Growth counts as the film's where it's near its composition, the precursor doesn't go on depositing with its residues, and no one foreign solid stays favoured, with over one atom a nm² of its foreign elements on the face, through all the doses (in unlimited growth, the precursor's) of the last cycle, or of most of the last ones where they swing. One usually is after some dose, so a real film may be impure. Growth doesn't count as self-limited where a longer dose of the precursor, or of a co-reactant with Al or Zn, was found to raise the deposit steeply, to several layers. All four functionals put every checked deposition from a halide, a carbonyl or RuO4 too far uphill, by about half of its enthalpy's mean size, so a lack of growth, or etching, may be false even where they agree. This model missed our pass mark against published processes (70% of each outcome right, and temperatures within 50 K, better than guessing their median and 75% in order). So did an earlier version, whose cases guided its changes. It ran at its own doses, on flat faces, and is fitted to no case, but wasn't built blind to any. Growth counted, self-limited or not, at any temperature that the paper tried, unless one foreign solid stayed favoured. The figures are rev-vdW-DF2's. Its new cases are too few for a pass. Of 6 processes that grew the metal, it grew it in 3, but all of those are just old cases with one more dose. In 6 that grew an oxide or a nitride, it grew no metal, but nothing else either. For 7 precursors, its temperatures of decomposition were a mean 219 K from the published ones (42% of the absolute temperature; +162 K with its sign), or 120 K (23%; +40 K) if their carbon can become graphite, against 85 K for guessing their median. Many of the published ones are only upper bounds, and one is disputed. On the old cases, which are no test of the changes, it grew the metal in 19 of the 24 that did (RPBE in 4, and rev-vdW-DF2 in 2 if every adsorbate crowds every other), and wrongly in 3 of the 11 that didn't. It was off by 78 K (16%; +58 K) in 18 lowest reported temperatures of growth, against 47 K for guessing, and by 267 K (50%; +255 K) in 8 of decomposition, or 126 K (24%; +37 K) with graphite, against 86 K. Temperatures outside 50 to 650 °C count as those ends, and without graphite 9 of the 15 precursors didn't decompose below 650 °C. Most of the processes that grew the metal burn the ligands of Ru, Rh or Ir, and none confirms the model's growth from a chloride, or of a silicide or an aluminide. The model also missed our pass mark on published processes for Co, Cu, Ni, Pt, W and four nitrides, with no silicide or aluminide among them. They were listed beforehand, but the model was then changed after runs on closely related cycles, and a few weren't calculated. In rev-vdW-DF2 it grew the metal in 13 of 15 that did (7 if every adsorbate crowds every other, and 4 in RPBE), though two of those were only a Cu precursor's own decomposition. The count stayed at 13 until more of nitrogen's steps were added, which made it 14, but that came after these results had been seen, so the gain is no test. It grew the metal in just 2 of 12 more that had been set aside as poorer tests. It grew a conducting nitride in 2 of 10 that did, and only from 450 °C. Of 28 that gave an oxide, another nitride or nothing, it wrongly grew the conductor in 11 (4 with that crowding), and nothing in 14. With O₂ or O₃ as the only co-reactant, all 12 processes of Co, Cu, Ni and W really gave oxides, but it gave the metal in 7. It was off by a mean 122 K (23% of the absolute temperature; +89 K with its sign) in 11 lowest reported temperatures of growth, most of all on the nitrides, against 79 K for guessing their median. In 11 temperatures of decomposition, many only bounds and none on Cu or Ni, it was off by 264 K (51%; +264 K), or 135 K (26%; +84 K) with graphite, against 66 K. Those figures count as 650 °C the 2 that didn't grow below that, and the 7 that didn't decompose (1 with graphite)."], "members": [{"member": "Mo((CH3)3CN)2(N(CH3)2)2", "note": "No temperature can be given in RPBE. Any metal from the precursor by itself grows at this compound face's rates, though it would soon cover the face, so such growth may be false. The precursor's carbon has no sink in the model's main runs, so any that stays shuts the face, and limits the growth by assumption. A lack of deposition by the precursor alone, or a window's upper end, is therefore no sign that it's stable. In the other limit, if its carbon can also become graphite with no barrier, which may be too easy, the precursor alone first goes on depositing at 475 °C in rev-vdW-DF2. Near or below the simulated amounts of N*, DFT's layers rebuild the face or react, so their saturation is unsure, and a real face may go on reacting.", "rev-vdW-DF2": 748.0, "r²SCAN+rVV10": 848.0, "optB88-vdW": 798.0}, {"member": "Mo(C6H6)2", "note": "No temperature can be given in rev-vdW-DF2, r²SCAN+rVV10, optB88-vdW and RPBE. The precursor's carbon has no sink in the model's main runs, so any that stays shuts the face, and limits the growth by assumption. A lack of deposition by the precursor alone, or a window's upper end, is therefore no sign that it's stable. In the other limit, if its carbon can also become graphite with no barrier, which may be too easy, the precursor alone first goes on depositing at 500 °C in rev-vdW-DF2."}, {"member": "Mo(CO)6", "note": "No temperature can be given in RPBE. Any metal from the precursor by itself grows at this compound face's rates, though it would soon cover the face, so such growth may be false. The precursor's carbon has no sink in the model's main runs, so any that stays shuts the face, and limits the growth by assumption. A lack of deposition by the precursor alone, or a window's upper end, is therefore no sign that it's stable. In the other limit, if its carbon can also become graphite with no barrier, which may be too easy, the precursor alone first goes on depositing at 450 °C in rev-vdW-DF2.", "rev-vdW-DF2": 723.0, "r²SCAN+rVV10": 648.0}, {"member": "Mo(N(CH3)2)4", "note": "No temperature can be given in RPBE. Any metal from the precursor by itself grows at this compound face's rates, though it would soon cover the face, so such growth may be false. The precursor's carbon has no sink in the model's main runs, so any that stays shuts the face, and limits the growth by assumption. A lack of deposition by the precursor alone, or a window's upper end, is therefore no sign that it's stable. In the other limit, if its carbon can also become graphite with no barrier, which may be too easy, the precursor alone first goes on depositing at 200 °C in rev-vdW-DF2.", "rev-vdW-DF2": 473.0, "r²SCAN+rVV10": 498.0, "optB88-vdW": 473.0}, {"member": "MoBr4", "note": "None up to 923 K in RPBE. Any metal from the precursor by itself grows at this compound face's rates, though it would soon cover the face, so such growth may be false. MoBr3 leaves as fast as its vapour pressure in the model allows at 400 °C in r²SCAN+rVV10. That rate is an upper bound, and the pressure can be several powers of ten off, so any etching, onset or end of growth there is unsure.", "rev-vdW-DF2": 823.0, "r²SCAN+rVV10": 873.0, "optB88-vdW": 798.0}, {"member": "MoCl4", "note": "None up to 923 K in rev-vdW-DF2, r²SCAN+rVV10, optB88-vdW and RPBE. MoCl3 leaves as fast as its vapour pressure in the model allows at 350 °C in r²SCAN+rVV10; 375 °C in optB88-vdW. That rate is an upper bound, and the pressure can be several powers of ten off, so any etching, onset or end of growth there is unsure."}, {"member": "MoCl5", "note": "None up to 923 K in rev-vdW-DF2, r²SCAN+rVV10, optB88-vdW and RPBE."}, {"member": "MoF5", "note": "None up to 923 K in rev-vdW-DF2, optB88-vdW and RPBE. Any metal from the precursor by itself grows at this compound face's rates, though it would soon cover the face, so such growth may be false. That rate is an upper bound, and the pressure can be several powers of ten off, so any etching, onset or end of growth there is unsure. Near or below the simulated amounts of F*, DFT's layers rebuild the face or react, so their saturation is unsure, and a real face may go on reacting.", "r²SCAN+rVV10": 523.0}, {"member": "MoF6", "note": "None up to 923 K in rev-vdW-DF2, r²SCAN+rVV10, optB88-vdW and RPBE. Near or below the simulated amounts of F*, DFT's layers rebuild the face or react, so their saturation is unsure, and a real face may go on reacting."}, {"member": "MoH2Cp2", "note": "No temperature can be given in rev-vdW-DF2, r²SCAN+rVV10, optB88-vdW and RPBE. The precursor's carbon has no sink in the model's main runs, so any that stays shuts the face, and limits the growth by assumption. A lack of deposition by the precursor alone, or a window's upper end, is therefore no sign that it's stable. In the other limit, if its carbon can also become graphite with no barrier, which may be too easy, the precursor alone first goes on depositing at 625 °C in rev-vdW-DF2."}, {"member": "MoI4", "note": "Any metal from the precursor by itself grows at this compound face's rates, though it would soon cover the face, so such growth may be false. MoI3 leaves as fast as its vapour pressure in the model allows at 400 to 500 °C in rev-vdW-DF2; 425 to 550 °C in r²SCAN+rVV10; 425 to 500 °C in optB88-vdW. That rate is an upper bound, and the pressure can be several powers of ten off, so any etching, onset or end of growth there is unsure. In rev-vdW-DF2 MoI4's dose is over 10,000 times its vapour pressure at 50 to 75 °C, so it would probably just condense there. The model doesn't let it, so any growth there may be false.", "rev-vdW-DF2": 698.0, "r²SCAN+rVV10": 798.0, "optB88-vdW": 673.0, "RPBE": 623.0}, {"member": "MoO2Br2", "note": "None up to 923 K in rev-vdW-DF2, r²SCAN+rVV10, optB88-vdW and RPBE. MoOBr2 or SiO leaves as fast as its vapour pressure in the model allows at 550 to 575 °C in rev-vdW-DF2; 375 °C in r²SCAN+rVV10; 575 °C in optB88-vdW. That rate is an upper bound, and the pressure can be several powers of ten off, so any etching, onset or end of growth there is unsure. Near or below the simulated amounts of O*, DFT's layers rebuild the face or react, so their saturation is unsure, and a real face may go on reacting."}, {"member": "MoO2Cl2", "note": "None up to 923 K in rev-vdW-DF2, r²SCAN+rVV10, optB88-vdW and RPBE. MoOCl2 or SiO leaves as fast as its vapour pressure in the model allows at 550 to 575 °C in rev-vdW-DF2; 350 °C in r²SCAN+rVV10; 575 °C in optB88-vdW. That rate is an upper bound, and the pressure can be several powers of ten off, so any etching, onset or end of growth there is unsure. Near or below the simulated amounts of O*, DFT's layers rebuild the face or react, so their saturation is unsure, and a real face may go on reacting."}, {"member": "MoOCl4", "note": "None up to 923 K in rev-vdW-DF2, r²SCAN+rVV10, optB88-vdW and RPBE. Near or below the simulated amounts of O*, DFT's layers rebuild the face or react, so their saturation is unsure, and a real face may go on reacting."}]}, {"quantity": "the lowest temperature at which one dose of the precursor by itself leaves a C atom a nm² in broken ligands, in K", "methods_and_checks": ["Our own mean-field simulations of thermal ALD on one face of the film, every 25 °C from 50 to 650 °C, with rate constants from plane-wave DFT: rev-vdW-DF2's structures and vibrations, and each functional's single points. The model has only the film's own surface and buries free carbon only where a quantity says so, so it can miss the decomposition that ends a real window. It assumes that by-products never return, so that an uphill cycle can run, that a dose of Si or B limits itself, and that just one layer of a compound film can react in a cycle, and mixes freely. It also assumes that H and a co-reactant's own species don't crowd the precursor's, though in DFT's layers they do. Many windows rest on that, so a note gives rev-vdW-DF2's value with shared crowding where it differs. Each cycle has its own list of steps, whose choice can change a carbon-bearing precursor's growth hundreds of times, and decide whether there is any. A full layer can jam, since a step's products need their whole size in it, which can give a false lack of growth. Growth can be very sensitive to those sizes: making one residue 7% smaller cut one cycle's a hundredfold, and giving fragments that differ only in H their own sizes, in place of one, moved some onsets by over 200 K, in several functionals alike. Growth counts as the film's where it's near its composition, the precursor doesn't go on depositing with its residues, and no one foreign solid stays favoured, with over one atom a nm² of its foreign elements on the face, through all the doses (in unlimited growth, the precursor's) of the last cycle, or of most of the last ones where they swing. One usually is after some dose, so a real film may be impure. Growth doesn't count as self-limited where a longer dose of the precursor, or of a co-reactant with Al or Zn, was found to raise the deposit steeply, to several layers. All four functionals put every checked deposition from a halide, a carbonyl or RuO4 too far uphill, by about half of its enthalpy's mean size, so a lack of growth, or etching, may be false even where they agree. This model missed our pass mark against published processes (70% of each outcome right, and temperatures within 50 K, better than guessing their median and 75% in order). So did an earlier version, whose cases guided its changes. It ran at its own doses, on flat faces, and is fitted to no case, but wasn't built blind to any. Growth counted, self-limited or not, at any temperature that the paper tried, unless one foreign solid stayed favoured. The figures are rev-vdW-DF2's. Its new cases are too few for a pass. Of 6 processes that grew the metal, it grew it in 3, but all of those are just old cases with one more dose. In 6 that grew an oxide or a nitride, it grew no metal, but nothing else either. For 7 precursors, its temperatures of decomposition were a mean 219 K from the published ones (42% of the absolute temperature; +162 K with its sign), or 120 K (23%; +40 K) if their carbon can become graphite, against 85 K for guessing their median. Many of the published ones are only upper bounds, and one is disputed. On the old cases, which are no test of the changes, it grew the metal in 19 of the 24 that did (RPBE in 4, and rev-vdW-DF2 in 2 if every adsorbate crowds every other), and wrongly in 3 of the 11 that didn't. It was off by 78 K (16%; +58 K) in 18 lowest reported temperatures of growth, against 47 K for guessing, and by 267 K (50%; +255 K) in 8 of decomposition, or 126 K (24%; +37 K) with graphite, against 86 K. Temperatures outside 50 to 650 °C count as those ends, and without graphite 9 of the 15 precursors didn't decompose below 650 °C. Most of the processes that grew the metal burn the ligands of Ru, Rh or Ir, and none confirms the model's growth from a chloride, or of a silicide or an aluminide. The model also missed our pass mark on published processes for Co, Cu, Ni, Pt, W and four nitrides, with no silicide or aluminide among them. They were listed beforehand, but the model was then changed after runs on closely related cycles, and a few weren't calculated. In rev-vdW-DF2 it grew the metal in 13 of 15 that did (7 if every adsorbate crowds every other, and 4 in RPBE), though two of those were only a Cu precursor's own decomposition. The count stayed at 13 until more of nitrogen's steps were added, which made it 14, but that came after these results had been seen, so the gain is no test. It grew the metal in just 2 of 12 more that had been set aside as poorer tests. It grew a conducting nitride in 2 of 10 that did, and only from 450 °C. Of 28 that gave an oxide, another nitride or nothing, it wrongly grew the conductor in 11 (4 with that crowding), and nothing in 14. With O₂ or O₃ as the only co-reactant, all 12 processes of Co, Cu, Ni and W really gave oxides, but it gave the metal in 7. It was off by a mean 122 K (23% of the absolute temperature; +89 K with its sign) in 11 lowest reported temperatures of growth, most of all on the nitrides, against 79 K for guessing their median. In 11 temperatures of decomposition, many only bounds and none on Cu or Ni, it was off by 264 K (51%; +264 K), or 135 K (26%; +84 K) with graphite, against 66 K. Those figures count as 650 °C the 2 that didn't grow below that, and the 7 that didn't decompose (1 with graphite)."], "members": [{"member": "Mo((CH3)3CN)2(N(CH3)2)2", "note": "None up to 923 K in RPBE. Perhaps lower in rev-vdW-DF2, r²SCAN+rVV10 and optB88-vdW. Any metal from the precursor by itself grows at this compound face's rates, though it would soon cover the face, so such growth may be false. The precursor's carbon has no sink in the model's main runs, so any that stays shuts the face, and limits the growth by assumption. A lack of deposition by the precursor alone, or a window's upper end, is therefore no sign that it's stable. In the other limit, if its carbon can also become graphite with no barrier, which may be too easy, the precursor alone first goes on depositing at 475 °C in rev-vdW-DF2. Near or below the simulated amounts of N*, DFT's layers rebuild the face or react, so their saturation is unsure, and a real face may go on reacting.", "rev-vdW-DF2": 323.0, "r²SCAN+rVV10": 323.0, "optB88-vdW": 323.0}, {"member": "Mo(C6H6)2", "note": "None up to 923 K in RPBE. Perhaps lower in rev-vdW-DF2, r²SCAN+rVV10 and optB88-vdW. The precursor's carbon has no sink in the model's main runs, so any that stays shuts the face, and limits the growth by assumption. A lack of deposition by the precursor alone, or a window's upper end, is therefore no sign that it's stable. In the other limit, if its carbon can also become graphite with no barrier, which may be too easy, the precursor alone first goes on depositing at 500 °C in rev-vdW-DF2.", "rev-vdW-DF2": 323.0, "r²SCAN+rVV10": 323.0, "optB88-vdW": 323.0}, {"member": "Mo(CO)6", "note": "None up to 923 K in rev-vdW-DF2, r²SCAN+rVV10, optB88-vdW and RPBE. Any metal from the precursor by itself grows at this compound face's rates, though it would soon cover the face, so such growth may be false. The precursor's carbon has no sink in the model's main runs, so any that stays shuts the face, and limits the growth by assumption. A lack of deposition by the precursor alone, or a window's upper end, is therefore no sign that it's stable. In the other limit, if its carbon can also become graphite with no barrier, which may be too easy, the precursor alone first goes on depositing at 450 °C in rev-vdW-DF2."}, {"member": "Mo(N(CH3)2)4", "note": "None up to 923 K in RPBE. Perhaps lower in rev-vdW-DF2, r²SCAN+rVV10 and optB88-vdW. Any metal from the precursor by itself grows at this compound face's rates, though it would soon cover the face, so such growth may be false. The precursor's carbon has no sink in the model's main runs, so any that stays shuts the face, and limits the growth by assumption. A lack of deposition by the precursor alone, or a window's upper end, is therefore no sign that it's stable. In the other limit, if its carbon can also become graphite with no barrier, which may be too easy, the precursor alone first goes on depositing at 200 °C in rev-vdW-DF2.", "rev-vdW-DF2": 323.0, "r²SCAN+rVV10": 323.0, "optB88-vdW": 323.0}, {"member": "MoH2Cp2", "note": "Perhaps lower in rev-vdW-DF2, r²SCAN+rVV10 and optB88-vdW. The precursor's carbon has no sink in the model's main runs, so any that stays shuts the face, and limits the growth by assumption. A lack of deposition by the precursor alone, or a window's upper end, is therefore no sign that it's stable. In the other limit, if its carbon can also become graphite with no barrier, which may be too easy, the precursor alone first goes on depositing at 625 °C in rev-vdW-DF2.", "rev-vdW-DF2": 323.0, "r²SCAN+rVV10": 323.0, "optB88-vdW": 323.0, "RPBE": 773.0}], "agreement": {"margin": 25.0, "all methods but RPBE": {"on_each_member's_sign": {"agree": 4, "disagree": 0}, "on_each_pair's_order": {"agree": 0, "disagree": 0, "too_close_to_tell": 6}}, "all methods": {"on_each_member's_sign": {"agree": 4, "disagree": 0}, "on_each_pair's_order": {"agree": 0, "disagree": 0, "too_close_to_tell": 6}}, "r²SCAN+rVV10 against rev-vdW-DF2": {"on_each_member's_sign": {"agree": 4, "disagree": 0}, "on_each_pair's_order": {"agree": 0, "disagree": 0, "too_close_to_tell": 6}, "mean_difference": 0.0, "mean_absolute_difference_as_percent_of_the_mean_size": 0.0, "mean_absolute_difference_in_changes_between_members_as_percent_of_their_mean_size": null}, "optB88-vdW against rev-vdW-DF2": {"on_each_member's_sign": {"agree": 4, "disagree": 0}, "on_each_pair's_order": {"agree": 0, "disagree": 0, "too_close_to_tell": 6}, "mean_difference": 0.0, "mean_absolute_difference_as_percent_of_the_mean_size": 0.0, "mean_absolute_difference_in_changes_between_members_as_percent_of_their_mean_size": null}}}, {"quantity": "the lowest temperature at which the precursor by itself goes on depositing if its carbon can also become graphite with no barrier, in K", "methods_and_checks": ["Our own mean-field simulations of thermal ALD on one face of the film, every 25 °C from 50 to 650 °C, with rate constants from plane-wave DFT: rev-vdW-DF2's structures and vibrations, and each functional's single points. The model has only the film's own surface and buries free carbon only where a quantity says so, so it can miss the decomposition that ends a real window. It assumes that by-products never return, so that an uphill cycle can run, that a dose of Si or B limits itself, and that just one layer of a compound film can react in a cycle, and mixes freely. It also assumes that H and a co-reactant's own species don't crowd the precursor's, though in DFT's layers they do. Many windows rest on that, so a note gives rev-vdW-DF2's value with shared crowding where it differs. Each cycle has its own list of steps, whose choice can change a carbon-bearing precursor's growth hundreds of times, and decide whether there is any. A full layer can jam, since a step's products need their whole size in it, which can give a false lack of growth. Growth can be very sensitive to those sizes: making one residue 7% smaller cut one cycle's a hundredfold, and giving fragments that differ only in H their own sizes, in place of one, moved some onsets by over 200 K, in several functionals alike. Growth counts as the film's where it's near its composition, the precursor doesn't go on depositing with its residues, and no one foreign solid stays favoured, with over one atom a nm² of its foreign elements on the face, through all the doses (in unlimited growth, the precursor's) of the last cycle, or of most of the last ones where they swing. One usually is after some dose, so a real film may be impure. Growth doesn't count as self-limited where a longer dose of the precursor, or of a co-reactant with Al or Zn, was found to raise the deposit steeply, to several layers. All four functionals put every checked deposition from a halide, a carbonyl or RuO4 too far uphill, by about half of its enthalpy's mean size, so a lack of growth, or etching, may be false even where they agree. This model missed our pass mark against published processes (70% of each outcome right, and temperatures within 50 K, better than guessing their median and 75% in order). So did an earlier version, whose cases guided its changes. It ran at its own doses, on flat faces, and is fitted to no case, but wasn't built blind to any. Growth counted, self-limited or not, at any temperature that the paper tried, unless one foreign solid stayed favoured. The figures are rev-vdW-DF2's. Its new cases are too few for a pass. Of 6 processes that grew the metal, it grew it in 3, but all of those are just old cases with one more dose. In 6 that grew an oxide or a nitride, it grew no metal, but nothing else either. For 7 precursors, its temperatures of decomposition were a mean 219 K from the published ones (42% of the absolute temperature; +162 K with its sign), or 120 K (23%; +40 K) if their carbon can become graphite, against 85 K for guessing their median. Many of the published ones are only upper bounds, and one is disputed. On the old cases, which are no test of the changes, it grew the metal in 19 of the 24 that did (RPBE in 4, and rev-vdW-DF2 in 2 if every adsorbate crowds every other), and wrongly in 3 of the 11 that didn't. It was off by 78 K (16%; +58 K) in 18 lowest reported temperatures of growth, against 47 K for guessing, and by 267 K (50%; +255 K) in 8 of decomposition, or 126 K (24%; +37 K) with graphite, against 86 K. Temperatures outside 50 to 650 °C count as those ends, and without graphite 9 of the 15 precursors didn't decompose below 650 °C. Most of the processes that grew the metal burn the ligands of Ru, Rh or Ir, and none confirms the model's growth from a chloride, or of a silicide or an aluminide. The model also missed our pass mark on published processes for Co, Cu, Ni, Pt, W and four nitrides, with no silicide or aluminide among them. They were listed beforehand, but the model was then changed after runs on closely related cycles, and a few weren't calculated. In rev-vdW-DF2 it grew the metal in 13 of 15 that did (7 if every adsorbate crowds every other, and 4 in RPBE), though two of those were only a Cu precursor's own decomposition. The count stayed at 13 until more of nitrogen's steps were added, which made it 14, but that came after these results had been seen, so the gain is no test. It grew the metal in just 2 of 12 more that had been set aside as poorer tests. It grew a conducting nitride in 2 of 10 that did, and only from 450 °C. Of 28 that gave an oxide, another nitride or nothing, it wrongly grew the conductor in 11 (4 with that crowding), and nothing in 14. With O₂ or O₃ as the only co-reactant, all 12 processes of Co, Cu, Ni and W really gave oxides, but it gave the metal in 7. It was off by a mean 122 K (23% of the absolute temperature; +89 K with its sign) in 11 lowest reported temperatures of growth, most of all on the nitrides, against 79 K for guessing their median. In 11 temperatures of decomposition, many only bounds and none on Cu or Ni, it was off by 264 K (51%; +264 K), or 135 K (26%; +84 K) with graphite, against 66 K. Those figures count as 650 °C the 2 that didn't grow below that, and the 7 that didn't decompose (1 with graphite)."], "members": [{"member": "Mo((CH3)3CN)2(N(CH3)2)2", "note": "No temperature can be given in RPBE. Any metal from the precursor by itself grows at this compound face's rates, though it would soon cover the face, so such growth may be false. The precursor's carbon has no sink in the model's main runs, so any that stays shuts the face, and limits the growth by assumption. A lack of deposition by the precursor alone, or a window's upper end, is therefore no sign that it's stable. In the other limit, if its carbon can also become graphite with no barrier, which may be too easy, the precursor alone first goes on depositing at 475 °C in rev-vdW-DF2. Near or below the simulated amounts of N*, DFT's layers rebuild the face or react, so their saturation is unsure, and a real face may go on reacting.", "rev-vdW-DF2": 748.0, "r²SCAN+rVV10": 823.0, "optB88-vdW": 798.0}, {"member": "Mo(C6H6)2", "note": "No temperature can be given in RPBE. The precursor's carbon has no sink in the model's main runs, so any that stays shuts the face, and limits the growth by assumption. A lack of deposition by the precursor alone, or a window's upper end, is therefore no sign that it's stable. In the other limit, if its carbon can also become graphite with no barrier, which may be too easy, the precursor alone first goes on depositing at 500 °C in rev-vdW-DF2.", "rev-vdW-DF2": 773.0, "r²SCAN+rVV10": 823.0, "optB88-vdW": 773.0}, {"member": "Mo(CO)6", "note": "No temperature can be given in RPBE. Any metal from the precursor by itself grows at this compound face's rates, though it would soon cover the face, so such growth may be false. The precursor's carbon has no sink in the model's main runs, so any that stays shuts the face, and limits the growth by assumption. A lack of deposition by the precursor alone, or a window's upper end, is therefore no sign that it's stable. In the other limit, if its carbon can also become graphite with no barrier, which may be too easy, the precursor alone first goes on depositing at 450 °C in rev-vdW-DF2.", "rev-vdW-DF2": 723.0, "r²SCAN+rVV10": 648.0}, {"member": "Mo(N(CH3)2)4", "note": "No temperature can be given in RPBE. Any metal from the precursor by itself grows at this compound face's rates, though it would soon cover the face, so such growth may be false. The precursor's carbon has no sink in the model's main runs, so any that stays shuts the face, and limits the growth by assumption. A lack of deposition by the precursor alone, or a window's upper end, is therefore no sign that it's stable. In the other limit, if its carbon can also become graphite with no barrier, which may be too easy, the precursor alone first goes on depositing at 200 °C in rev-vdW-DF2.", "rev-vdW-DF2": 473.0, "r²SCAN+rVV10": 498.0, "optB88-vdW": 473.0}, {"member": "MoH2Cp2", "note": "No temperature can be given in r²SCAN+rVV10 and RPBE. The precursor's carbon has no sink in the model's main runs, so any that stays shuts the face, and limits the growth by assumption. A lack of deposition by the precursor alone, or a window's upper end, is therefore no sign that it's stable. In the other limit, if its carbon can also become graphite with no barrier, which may be too easy, the precursor alone first goes on depositing at 625 °C in rev-vdW-DF2.", "rev-vdW-DF2": 898.0, "optB88-vdW": 848.0}]}, {"quantity": "the width of the film's window of self-limited growth up to 400 °C, in K (25 for each temperature in it)", "methods_and_checks": ["Our own mean-field simulations of thermal ALD on one face of the film, every 25 °C from 50 to 650 °C, with rate constants from plane-wave DFT: rev-vdW-DF2's structures and vibrations, and each functional's single points. The model has only the film's own surface and buries free carbon only where a quantity says so, so it can miss the decomposition that ends a real window. It assumes that by-products never return, so that an uphill cycle can run, that a dose of Si or B limits itself, and that just one layer of a compound film can react in a cycle, and mixes freely. It also assumes that H and a co-reactant's own species don't crowd the precursor's, though in DFT's layers they do. Many windows rest on that, so a note gives rev-vdW-DF2's value with shared crowding where it differs. Each cycle has its own list of steps, whose choice can change a carbon-bearing precursor's growth hundreds of times, and decide whether there is any. A full layer can jam, since a step's products need their whole size in it, which can give a false lack of growth. Growth can be very sensitive to those sizes: making one residue 7% smaller cut one cycle's a hundredfold, and giving fragments that differ only in H their own sizes, in place of one, moved some onsets by over 200 K, in several functionals alike. Growth counts as the film's where it's near its composition, the precursor doesn't go on depositing with its residues, and no one foreign solid stays favoured, with over one atom a nm² of its foreign elements on the face, through all the doses (in unlimited growth, the precursor's) of the last cycle, or of most of the last ones where they swing. One usually is after some dose, so a real film may be impure. Growth doesn't count as self-limited where a longer dose of the precursor, or of a co-reactant with Al or Zn, was found to raise the deposit steeply, to several layers. All four functionals put every checked deposition from a halide, a carbonyl or RuO4 too far uphill, by about half of its enthalpy's mean size, so a lack of growth, or etching, may be false even where they agree. This model missed our pass mark against published processes (70% of each outcome right, and temperatures within 50 K, better than guessing their median and 75% in order). So did an earlier version, whose cases guided its changes. It ran at its own doses, on flat faces, and is fitted to no case, but wasn't built blind to any. Growth counted, self-limited or not, at any temperature that the paper tried, unless one foreign solid stayed favoured. The figures are rev-vdW-DF2's. Its new cases are too few for a pass. Of 6 processes that grew the metal, it grew it in 3, but all of those are just old cases with one more dose. In 6 that grew an oxide or a nitride, it grew no metal, but nothing else either. For 7 precursors, its temperatures of decomposition were a mean 219 K from the published ones (42% of the absolute temperature; +162 K with its sign), or 120 K (23%; +40 K) if their carbon can become graphite, against 85 K for guessing their median. Many of the published ones are only upper bounds, and one is disputed. On the old cases, which are no test of the changes, it grew the metal in 19 of the 24 that did (RPBE in 4, and rev-vdW-DF2 in 2 if every adsorbate crowds every other), and wrongly in 3 of the 11 that didn't. It was off by 78 K (16%; +58 K) in 18 lowest reported temperatures of growth, against 47 K for guessing, and by 267 K (50%; +255 K) in 8 of decomposition, or 126 K (24%; +37 K) with graphite, against 86 K. Temperatures outside 50 to 650 °C count as those ends, and without graphite 9 of the 15 precursors didn't decompose below 650 °C. Most of the processes that grew the metal burn the ligands of Ru, Rh or Ir, and none confirms the model's growth from a chloride, or of a silicide or an aluminide. The model also missed our pass mark on published processes for Co, Cu, Ni, Pt, W and four nitrides, with no silicide or aluminide among them. They were listed beforehand, but the model was then changed after runs on closely related cycles, and a few weren't calculated. In rev-vdW-DF2 it grew the metal in 13 of 15 that did (7 if every adsorbate crowds every other, and 4 in RPBE), though two of those were only a Cu precursor's own decomposition. The count stayed at 13 until more of nitrogen's steps were added, which made it 14, but that came after these results had been seen, so the gain is no test. It grew the metal in just 2 of 12 more that had been set aside as poorer tests. It grew a conducting nitride in 2 of 10 that did, and only from 450 °C. Of 28 that gave an oxide, another nitride or nothing, it wrongly grew the conductor in 11 (4 with that crowding), and nothing in 14. With O₂ or O₃ as the only co-reactant, all 12 processes of Co, Cu, Ni and W really gave oxides, but it gave the metal in 7. It was off by a mean 122 K (23% of the absolute temperature; +89 K with its sign) in 11 lowest reported temperatures of growth, most of all on the nitrides, against 79 K for guessing their median. In 11 temperatures of decomposition, many only bounds and none on Cu or Ni, it was off by 264 K (51%; +264 K), or 135 K (26%; +84 K) with graphite, against 66 K. Those figures count as 650 °C the 2 that didn't grow below that, and the 7 that didn't decompose (1 with graphite)."], "members": [{"member": "Mo((CH3)3CN)2(N(CH3)2)2", "note": "Any metal from the precursor by itself grows at this compound face's rates, though it would soon cover the face, so such growth may be false. The precursor's carbon has no sink in the model's main runs, so any that stays shuts the face, and limits the growth by assumption. A lack of deposition by the precursor alone, or a window's upper end, is therefore no sign that it's stable. In the other limit, if its carbon can also become graphite with no barrier, which may be too easy, the precursor alone first goes on depositing at 475 °C in rev-vdW-DF2. Near or below the simulated amounts of N*, DFT's layers rebuild the face or react, so their saturation is unsure, and a real face may go on reacting.", "rev-vdW-DF2": 0.0, "r²SCAN+rVV10": 0.0, "optB88-vdW": 0.0, "RPBE": 0.0}, {"member": "Mo(C6H6)2", "note": "The precursor's carbon has no sink in the model's main runs, so any that stays shuts the face, and limits the growth by assumption. A lack of deposition by the precursor alone, or a window's upper end, is therefore no sign that it's stable. In the other limit, if its carbon can also become graphite with no barrier, which may be too easy, the precursor alone first goes on depositing at 500 °C in rev-vdW-DF2.", "rev-vdW-DF2": 0.0, "r²SCAN+rVV10": 0.0, "optB88-vdW": 0.0, "RPBE": 0.0}, {"member": "Mo(CO)6", "note": "Any metal from the precursor by itself grows at this compound face's rates, though it would soon cover the face, so such growth may be false. The precursor's carbon has no sink in the model's main runs, so any that stays shuts the face, and limits the growth by assumption. A lack of deposition by the precursor alone, or a window's upper end, is therefore no sign that it's stable. In the other limit, if its carbon can also become graphite with no barrier, which may be too easy, the precursor alone first goes on depositing at 450 °C in rev-vdW-DF2.", "rev-vdW-DF2": 0.0, "r²SCAN+rVV10": 0.0, "optB88-vdW": 0.0, "RPBE": 0.0}, {"member": "Mo(N(CH3)2)4", "note": "Any metal from the precursor by itself grows at this compound face's rates, though it would soon cover the face, so such growth may be false. The precursor's carbon has no sink in the model's main runs, so any that stays shuts the face, and limits the growth by assumption. A lack of deposition by the precursor alone, or a window's upper end, is therefore no sign that it's stable. In the other limit, if its carbon can also become graphite with no barrier, which may be too easy, the precursor alone first goes on depositing at 200 °C in rev-vdW-DF2. In rev-vdW-DF2 at 325 to 350 °C a dose converts or removes nearly all of the main solid in the one layer within reach, so with a deeper reach it might go on.", "rev-vdW-DF2": 0.0, "r²SCAN+rVV10": 0.0, "optB88-vdW": 0.0, "RPBE": 0.0}, {"member": "MoBr4", "note": "Any metal from the precursor by itself grows at this compound face's rates, though it would soon cover the face, so such growth may be false. MoBr3 leaves as fast as its vapour pressure in the model allows at 350 to 425 °C in rev-vdW-DF2; 400 to 500 °C in r²SCAN+rVV10; 375 to 475 °C in optB88-vdW. That rate is an upper bound, and the pressure can be several powers of ten off, so any etching, onset or end of growth there is unsure.", "rev-vdW-DF2": 0.0, "r²SCAN+rVV10": 0.0, "optB88-vdW": 0.0}, {"member": "MoCl4", "note": "MoCl3 leaves as fast as its vapour pressure in the model allows at 350 to 400 °C in rev-vdW-DF2; 350 to 425 °C in r²SCAN+rVV10; 375 to 425 °C in optB88-vdW. That rate is an upper bound, and the pressure can be several powers of ten off, so any etching, onset or end of growth there is unsure.", "rev-vdW-DF2": 0.0, "r²SCAN+rVV10": 0.0, "optB88-vdW": 0.0, "RPBE": 0.0}, {"member": "MoCl5", "note": "MoCl4 leaves as fast as its vapour pressure in the model allows at 50 to 75 °C in optB88-vdW. That rate is an upper bound, and the pressure can be several powers of ten off, so any etching, onset or end of growth there is unsure. In rev-vdW-DF2 at 225 to 400 °C a dose converts or removes nearly all of the main solid in the one layer within reach, so with a deeper reach it might go on.", "rev-vdW-DF2": 0.0, "r²SCAN+rVV10": 0.0, "optB88-vdW": 0.0, "RPBE": 0.0}, {"member": "MoF5", "note": "Any metal from the precursor by itself grows at this compound face's rates, though it would soon cover the face, so such growth may be false. That rate is an upper bound, and the pressure can be several powers of ten off, so any etching, onset or end of growth there is unsure. Growth counts as self-limited at 300 to 650 °C in r²SCAN+rVV10; 350 to 650 °C in optB88-vdW, though it's unlimited at a lower temperature. Only thresholds tell the two apart, so it may still rise in step with the dose. Whether the film grows up to 400 °C in rev-vdW-DF2 is reversed if a metal atom can join or leave the film with one halogen, as at a kink. In rev-vdW-DF2 at 250 to 400 °C a dose converts or removes nearly all of the main solid in the one layer within reach, so with a deeper reach it might go on. Near or below the simulated amounts of F*, DFT's layers rebuild the face or react, so their saturation is unsure, and a real face may go on reacting.", "rev-vdW-DF2": 0.0, "r²SCAN+rVV10": 0.0, "optB88-vdW": 0.0, "RPBE": 0.0}, {"member": "MoF6", "note": "Whether the film grows up to 400 °C in rev-vdW-DF2 is reversed if a metal atom can join or leave the film with one halogen, as at a kink. In rev-vdW-DF2 at 250 to 400 °C a dose converts or removes nearly all of the main solid in the one layer within reach, so with a deeper reach it might go on. Near or below the simulated amounts of F*, DFT's layers rebuild the face or react, so their saturation is unsure, and a real face may go on reacting.", "rev-vdW-DF2": 0.0, "r²SCAN+rVV10": 0.0, "optB88-vdW": 0.0, "RPBE": 25.0}, {"member": "MoH2Cp2", "note": "The precursor's carbon has no sink in the model's main runs, so any that stays shuts the face, and limits the growth by assumption. A lack of deposition by the precursor alone, or a window's upper end, is therefore no sign that it's stable. In the other limit, if its carbon can also become graphite with no barrier, which may be too easy, the precursor alone first goes on depositing at 625 °C in rev-vdW-DF2.", "rev-vdW-DF2": 0.0, "r²SCAN+rVV10": 0.0, "optB88-vdW": 0.0, "RPBE": 0.0}, {"member": "MoI4", "note": "Any metal from the precursor by itself grows at this compound face's rates, though it would soon cover the face, so such growth may be false. MoI3 leaves as fast as its vapour pressure in the model allows at 400 to 500 °C in rev-vdW-DF2; 425 to 550 °C in r²SCAN+rVV10; 425 to 525 °C in optB88-vdW. That rate is an upper bound, and the pressure can be several powers of ten off, so any etching, onset or end of growth there is unsure. In rev-vdW-DF2 MoI4's dose is over 10,000 times its vapour pressure at 50 to 75 °C, so it would probably just condense there. The model doesn't let it, so any growth there may be false.", "rev-vdW-DF2": 0.0, "r²SCAN+rVV10": 0.0, "optB88-vdW": 0.0, "RPBE": 0.0}, {"member": "MoO2Br2", "note": "MoOBr2 or SiO leaves as fast as its vapour pressure in the model allows at 550 to 650 °C in rev-vdW-DF2; 375 °C in r²SCAN+rVV10; 550 to 650 °C in optB88-vdW; 425 to 525 °C in RPBE. That rate is an upper bound, and the pressure can be several powers of ten off, so any etching, onset or end of growth there is unsure. Near or below the simulated amounts of O*, DFT's layers rebuild the face or react, so their saturation is unsure, and a real face may go on reacting.", "rev-vdW-DF2": 0.0, "r²SCAN+rVV10": 0.0, "optB88-vdW": 0.0, "RPBE": 0.0}, {"member": "MoO2Cl2", "note": "MoOCl2 or SiO leaves as fast as its vapour pressure in the model allows at 550 to 650 °C in rev-vdW-DF2; 350 °C in r²SCAN+rVV10; 550 to 650 °C in optB88-vdW; 425 to 525 °C in RPBE. That rate is an upper bound, and the pressure can be several powers of ten off, so any etching, onset or end of growth there is unsure. Near or below the simulated amounts of O*, DFT's layers rebuild the face or react, so their saturation is unsure, and a real face may go on reacting.", "rev-vdW-DF2": 0.0, "r²SCAN+rVV10": 0.0, "optB88-vdW": 0.0, "RPBE": 0.0}, {"member": "MoOCl4", "note": "SiO leaves as fast as its vapour pressure in the model allows at 550 to 650 °C in rev-vdW-DF2; 550 to 650 °C in optB88-vdW; 425 to 475 °C in RPBE. That rate is an upper bound, and the pressure can be several powers of ten off, so any etching, onset or end of growth there is unsure. Up to 400 °C the film is etched as MoOCl3 in only some functionals (250 to 400 °C in RPBE), so that may be their error. Up to 400 °C the film is etched as MoCl4 in only some functionals (225 °C in RPBE), so that may be their error. Near or below the simulated amounts of O*, DFT's layers rebuild the face or react, so their saturation is unsure, and a real face may go on reacting.", "rev-vdW-DF2": 0.0, "r²SCAN+rVV10": 0.0, "optB88-vdW": 0.0, "RPBE": 0.0}]}]}